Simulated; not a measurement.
{"formula": "Ba6Sc2Ga4O15", "space_group": "P2/c", "property": "Bader charges", "method": {"name": "r²SCAN, with Bader's analysis of the density", "program": "our DFT code", "known_error": "In our tests on over 100 crystals, our DFT code's and VASP's mean charges of an element differed by 0.01 e in the median, and by about 0.3 e at most, in perchlorates, where our DFT code's match a calculation with all the electrons."}, "notes": ["A Bader charge is not an oxidation state: in a salt it's usually smaller, and in an alloy it also counts how the atoms share the space.", "Our own script averages the atoms' charges, and gives any maximum of the density on a bond between two like atoms of a non-metal or metalloid to those atoms.", "The remaining notes are on the crystal's structure and ground state.", "The gap in r²SCAN is typically 20 to 30% too narrow, by our tests."], "structure": {"cell": {"a": 7.843, "b": 5.844, "c": 18.192, "beta": 91.69}, "sites": [["Ba", "2e", 0, 0.2277, 0.25], ["Ba", "2f", 0.5, 0.1877, 0.25], ["Ba", "4g", 0.0237, 0.2483, 0.5883], ["Ba", "4g", 0.4985, 0.2531, 0.9221], ["Sc", "4g", 0.2499, 0.2489, 0.4114], ["Ga", "4g", 0.2311, 0.2635, 0.7699], ["Ga", "4g", 0.2465, 0.2471, 0.0563], ["O", "2e", 0, 0.703, 0.25], ["O", "4g", 0.045, 0.264, 0.106], ["O", "4g", 0.2332, 0.013, 0.4968], ["O", "4g", 0.235, 0.4955, 0.9903], ["O", "4g", 0.2454, 0.0241, 0.8374], ["O", "4g", 0.2747, 0.4699, 0.3199], ["O", "4g", 0.3178, 0.1661, 0.6851], ["O", "4g", 0.4736, 0.2515, 0.088]], "relaxed_in": "r²SCAN", "starting_structure": "a guess, made by putting other elements into another crystal's structure, and relaxing or resizing it with learned potentials"}, "values": {"mean_charges_e": {"Ba": 1.57, "Sc": 2.11, "Ga": 1.85, "O": -1.4}, "mean_basin_volumes_Å3": {"Ba": 23.2, "Sc": 8.5, "Ga": 9.0, "O": 15.0}}, "ground_state": {"method": "r²SCAN", "program": "our DFT code", "energy_above_hull_meV_per_atom": 3, "magnetic_order": "none"}, "run_times": {"this_property": ["Our DFT code, r²SCAN single point with Bader charges (54 atoms, 48 k-points): 32 s on 16 vCPUs (AMD EPYC)."]}}